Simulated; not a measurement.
{"formula": "ScCu5In7", "space_group": "Imm2", "property": "plasma frequency and Fermi velocity", "method": {"name": "r²SCAN", "program": "The DFT code and BoltzTraP2 26.3.1", "known_error": "In our tests on 28 metals, its plasma frequencies missed the measured ones by 13% in the median and were mostly too high, most of all in the magnets Fe and FeSn, at 1.7 and 2.6 times the measured."}, "notes": ["BoltzTraP2 interpolated the bands from 2699 irreducible k-points. The sums over the Fermi surface are at 300 K, without spin–orbit coupling. The plasma frequency is Drude's, unscreened. All electrons are taken to have one mean free path λ, which isn't calculated. Correlations that make electrons heavier are left out."], "values": {"plasma_frequency_eV": 4.7, "rms_fermi_velocity_1e5_m_per_s": 7.45, "resistivity_times_mean_free_path_1e-16_ohm_m2": 17.8, "lowest_plasma_frequency_eV": 4.42, "highest_plasma_frequency_eV": 4.89, "resistivity_times_mean_free_path_along_best_axis_1e-16_ohm_m2": 16.4, "resistivity_times_mean_free_path_along_worst_axis_1e-16_ohm_m2": 20.9}, "structure": {"cell": {"a": 5.513, "b": 9.285, "c": 9.261}, "sites": [["Sc", "2a", 0, 0, 0], ["Cu", "2b", 0, 0.5, 0.253], ["Cu", "8e", 0.2428, 0.2449, 0.7496], ["In", "2a", 0, 0, 0.3451], ["In", "2a", 0, 0, 0.6657], ["In", "2b", 0, 0.5, 0.7353], ["In", "4d", 0, 0.3193, 0.4841], ["In", "4d", 0, 0.3302, 0.0118]], "relaxed_in": "r²SCAN", "starting_structure": "a guess, made by putting other elements into a known structure and scaling its cell"}, "ground_state": {"method": "r²SCAN", "program": "dft", "energy_above_hull_meV_per_atom": 92, "magnetic_order": "none"}, "notes_on_the_results": {"notes": ["The plasma frequency is 4.89 eV along a, 4.78 along b and 4.42 along c, with a root mean square of 4.70. On their own k-mesh, these sums have 0.28 states per eV and atom at the Fermi level.", "The resistivity times λ is 16.4 × 10⁻¹⁶ Ω m² along a, 16.7 along b and 20.9 along c, with a harmonic mean of 17.8."]}, "run_times": {"this_property": ["r²SCAN single point with band energies, 11 runs (13 atoms, 180 k-points): from 18 s (bands at 59 k-points) to 83 s (bands at 900 k-points) on 16 vCPUs (AMD EPYC), summing to 9.2 min.", "BoltzTraP2, band interpolation and Boltzmann transport, 5 runs (13 atoms): from 8 s (5 bands, 390 irreducible k-points) to 49 s (5 bands, 2,699 irreducible k-points) on 4 vCPUs (AMD EPYC), summing to 88 s.", "Together these used 2.6 vCPU-hours."]}}